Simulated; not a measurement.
{"series": "Local modes of C_Si–Pt_Si in silicon, by charge", "what_changes": "the charge", "about": "These values are gathered from the members' own records, and the series may have further members that aren't given here. A pair of members is compared in the methods that have both. The methods disagree on it if two put it in opposite orders, each by more than any stated margin, and it's otherwise too close to tell if one is within that margin. Signs are counted likewise. A percentage is null where the mean size is within the margin. Agreement between methods doesn't show that they're right.", "quantities": [{"quantity": "the harmonic wavenumber of the highest local vibrational mode of the defect's light atoms and their neighbours, in cm⁻¹", "methods_and_checks": ["Plane-wave PAW DFT in VASP, by finite displacements, in cells of 64 to 224 sites. Each method relaxes the defect itself, on one fixed lattice. A mode counts as local only outside the host's phonon bands, so a defect with none may still vibrate faster than one whose mode lies in a gap between them. Another method's value is for the mode that is highest in r²SCAN, though it may not be that method's own highest. It's r²SCAN's value times their ratio, which may be from a smaller cell or fewer k-points. A small v is a vacancy. For modes of heavier atoms, r²SCAN passed a check against 45 measured lines in semiconductors, with none in an oxide. It found no mode for one. Its harmonic values of the rest were 2.0% off on average and 9% at worst, and its changes between defects in one host were 8% off, with the right sign in 269 of the 270 that were over 3%. HSE06 was about 2% off, and PBEsol and RPBE 3 to 4% too low."], "members": [{"member": "-1", "note": "In r²SCAN it lies 29% above the host's phonon bands. The light atom with the largest share is C (79%), which is nearest to Si at 1.93 Å and Si at 1.93 Å.", "r²SCAN": 669.0, "HSE06": 694.0, "PBEsol": 677.0, "RPBE": 671.0}, {"member": "0", "note": "In r²SCAN it lies 21% above the host's phonon bands. The light atom with the largest share is C (77%), which is nearest to Si at 1.94 Å and Si at 1.96 Å.", "r²SCAN": 629.0, "HSE06": 635.0, "PBEsol": 641.0, "RPBE": 634.0}], "agreement": {"margin": 10.0, "all methods": {"on_each_member's_sign": {"agree": 2, "disagree": 0}, "on_each_pair's_order": {"agree": 1, "disagree": 0}}, "HSE06 against r²SCAN": {"on_each_member's_sign": {"agree": 2, "disagree": 0}, "on_each_pair's_order": {"agree": 1, "disagree": 0}, "mean_difference": 15.5, "mean_absolute_difference_as_percent_of_the_mean_size": 2.4, "mean_absolute_difference_in_changes_between_members_as_percent_of_their_mean_size": 47.5}, "PBEsol against r²SCAN": {"on_each_member's_sign": {"agree": 2, "disagree": 0}, "on_each_pair's_order": {"agree": 1, "disagree": 0}, "mean_difference": 10.0, "mean_absolute_difference_as_percent_of_the_mean_size": 1.5, "mean_absolute_difference_in_changes_between_members_as_percent_of_their_mean_size": 10.0}, "RPBE against r²SCAN": {"on_each_member's_sign": {"agree": 2, "disagree": 0}, "on_each_pair's_order": {"agree": 1, "disagree": 0}, "mean_difference": 3.5, "mean_absolute_difference_as_percent_of_the_mean_size": 0.5, "mean_absolute_difference_in_changes_between_members_as_percent_of_their_mean_size": 7.5}}}]}